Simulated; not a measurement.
{"subject": "a clean grain boundary", "material": "MoSi2 (C11b)", "boundary": "(104)[010] symmetric tilt boundary", "method": "Plane-wave PAW DFT in our DFT code, at 0 K, without vibrations or spin–orbit coupling. The cell is a periodic bicrystal of 90 atoms, with two equivalent boundaries about 13 Å apart. r²SCAN relaxed its atoms (to 0.01 eV/Å, from a shaken start in place of the program's test for saddles) and its third vector, with the other two held at r²SCAN's bulk lattice. The boundary's energy is the bicrystal's excess over the perfect crystal, on the same k-points in the plane. The work of separation is the energy to part one boundary into two faces in 2 times its repeat, so it has no plastic work and no larger reconstruction. The faces are as the cut leaves them, and may keep part of the boundary. They may also be rough, or rebuild within that repeat as they relax. r²SCAN relaxed the faces on a coarser mesh, and their energy is on one as fine as the bicrystal's. The values in PBEsol and RPBE are single points on r²SCAN's structures, scaled evenly to each method's own bulk volume. The bicrystal's mesh has 80 k-points, a Gaussian smearing of 0.15 eV is extrapolated to none, and the smooth cutoff's middle is 450 eV in r²SCAN, 450 eV in PBEsol and 450 eV in RPBE. The search for lower electronic states was on for these energies.", "search": "Potentials only proposed the structures. 1,087 trials, many with annealing, varied the grains' slide and the boundary's number of atoms, in repeats of up to 2 coincidence cells, at the crystal's own composition. Most ran on the learned potential NEP89, and the learned potential PET-MAD ranked the best. The first two searches, which were independent, ended on the same energy. r²SCAN relaxed 6 candidates, and this is the lowest that ended soundly, or the simplest within 0.003 J/m² plus 0.7% of it. The cut is the weakest that the potential found in 810 trials, in the boundary's own repeat and a larger one. It tried flat and wavy cuts, and others from annealing which side each atom goes to, on a fitted count of broken bonds.", "lab_check": "Our energies of conducting compounds' boundaries have no lab check, as we found no usable measurement.", "our_tests": "These are of samples from all our crystals. Of 62 boundaries searched again, about three times as long and from other seeds, 4 fell by 3 to 5% in energy and no other by over 1%. In 30, grains 1.7 times as thick changed the energy by 1.3% on average (at most 6.5%), and the excess volume by 0.03 Å (10% of its mean). Relaxing 13 again, with no symmetry and the program's own tolerances and test for saddles, left 12 within 0.5%, while one grain of the other transformed. On six, VASP's r²SCAN was within 3% of our DFT code's in the work of separation, and in the energy within 4%, or 0.003 J/m² for a twin of 0.02.", "doubts": ["Its work of separation is an upper bound, as a larger repeat or a further search may find a weaker cut."], "geometry": {"relation": "The upper grain is the lower one turned by 180° about the boundary's normal.", "disorientation_deg": 63, "lower_grain's_directions": {"x": "[010]", "y": "[-401]"}, "r²SCAN_lattice_constants_A": [3.202, 3.202, 7.818], "in_series": ["symmetric tilt about [010], at 63° (the tilt angle, which is 0° on (001))", "twins by 180° about the boundary's normal"]}, "boundary_energy_J_m2": {"r²SCAN": 1.796, "PBEsol": 1.778, "RPBE": 1.597}, "r²SCAN_plain_faces": {"about": "r²SCAN relaxed the perfect crystal's slab, 14 Å thick or more and in its smallest repeat, at the flat cut on this plane that the potential found weakest. Where the grains' planes differ, it's the mean of their two slabs. The work to those faces is the work of that cleaving less the boundary's energy.", "work_of_cleaving_the_perfect_crystal_J_m2": 4.96, "work_of_separation_to_those_faces_J_m2": 3.16}, "r²SCAN_form": {"about": "A bond joins unlike atoms within 3.28 Å, so any between like atoms go uncounted. An atom is disturbed if its nearest shells, of twelve or more atoms, lie, as a root mean square, over a tenth of the shortest bond from their places in either grain. A hole's radius is the distance from its middle to the nearest nucleus. Counts are for one boundary.", "excess_volume_A3_per_A2": 0.18, "repeat_in_coincidence_cells": 1, "repeat's_area_A2": 48.0, "the_boundary's_plane_is": "no mirror or glide plane", "disturbed_atoms_per_nm2": 31.2, "net_bonds_missing_per_nm2": 14.6, "bonds_cut_in_separation_per_nm2": 25.0, "shortest_distances_A": {"bicrystal": {"Mo–Mo": 2.99, "Mo–Si": 2.31, "Si–Si": 2.38}, "bulk": {"Mo–Mo": 3.2, "Mo–Si": 2.6, "Si–Si": 2.58}}, "roomiest_hole's_radius_A": {"bicrystal": 2.1, "bulk": 1.73}}, "r²SCAN_sites": {"about": "The 12 most disturbed of the boundary's unlike sites, and then the bulk's.", "columns": ["element", "height_over_the_boundary_A", "in_each_repeat", "bonds", "shortest_bond_A", "mean_bond_A", "voronoi_volume_A3", "bader_charge_e"], "rows": [["Si", 0.58, 1, 2, 2.31, 2.37, 13.5, 0.14], ["Si", 0.66, 1, 5, 2.39, 2.59, 15.5, -0.04], ["Si", 1.35, 1, 6, 2.41, 2.5, 12.9, -0.14], ["Si", -1.47, 1, 3, 2.51, 2.56, 13.9, 0.02], ["Si", -1.7, 1, 5, 2.52, 2.59, 14.6, -0.19], ["Si", 1.39, 1, 4, 2.57, 2.81, 15.2, 0.03], ["Mo", 1.39, 1, 10, 2.57, 2.62, 13.5, 0.22], ["Mo", -1.43, 1, 9, 2.31, 2.56, 13.0, -0.01], ["Mo", 0.65, 1, 8, 2.47, 2.54, 13.7, 0.09], ["Mo", -0.39, 1, 8, 2.39, 2.48, 12.9, -0.03], ["Mo", -1.88, 1, 8, 2.58, 2.61, 14.9, 0.3], ["Si", 0.5, 1, 4, 2.5, 2.55, 13.7, -0.11], ["Mo", "bulk", null, 10, 2.6, 2.61, 13.3, 0.16], ["Si", "bulk", null, 5, 2.6, 2.61, 13.4, -0.08]]}, "r²SCAN_other_forms": [{"repeat_in_coincidence_cells": 2, "boundary_energy_J_m2": 2.004, "excess_volume_A3_per_A2": 0.29}, {"repeat_in_coincidence_cells": 2, "boundary_energy_J_m2": 2.129, "excess_volume_A3_per_A2": 0.34}], "r²SCAN_structure": {"about": "The relaxed bicrystal, in Cartesian Å. One boundary lies at z = 12.70, and the other at about 0.", "cell": [[3.202, 0.0, 0.0], [0.0, 15.005, 0.0], [0.0, 0.0, 25.391]], "atoms": ["Si 2.40 13.11 0.50", "Si 0.80 10.98 0.58", "Mo 0.80 0.02 0.65", "Si 2.40 1.90 0.66", "Si 0.80 4.50 1.35", "Si 0.80 8.56 1.39", "Mo 2.40 6.55 1.39", "Si 2.40 10.44 2.30", "Mo 0.80 12.53 2.46", "Si 2.40 14.55 2.65", "Si 0.80 1.61 2.81", "Mo 2.40 3.68 3.05", "Si 0.80 5.83 3.37", "Si 2.40 7.87 3.65", "Mo 0.80 9.87 4.12", "Si 2.40 11.89 4.40", "Si 0.80 13.94 4.66", "Mo 2.40 0.97 4.84", "Si 0.80 2.99 5.05", "Si 2.40 5.05 5.32", "Mo 0.80 7.10 5.60", "Si 2.40 9.13 5.98", "Si 0.80 11.22 6.32", "Mo 2.40 13.26 6.60", "Si 0.80 0.29 6.83", "Si 2.40 2.33 7.07", "Mo 0.80 4.37 7.24", "Si 2.40 6.42 7.52", "Si 0.80 8.47 7.90", "Mo 2.40 10.51 8.20", "Si 0.80 12.53 8.56", "Si 2.40 14.59 8.87", "Mo 0.80 1.67 9.08", "Si 2.40 3.71 9.20", "Si 0.80 5.78 9.44", "Mo 2.40 7.77 9.79", "Si 0.80 9.79 10.09", "Si 2.40 11.87 10.53", "Mo 0.80 13.87 10.81", "Si 2.40 0.89 10.99", "Si 0.80 3.23 11.22", "Mo 2.40 5.16 11.27", "Si 0.80 7.05 11.81", "Si 2.40 9.04 12.04", "Mo 0.80 10.96 12.31", "Si 0.80 1.89 13.19", "Si 2.40 4.03 13.27", "Mo 2.40 14.98 13.35", "Si 0.80 13.11 13.36", "Si 2.40 10.50 14.05", "Si 2.40 6.44 14.09", "Mo 0.80 8.45 14.09", "Si 0.80 4.56 15.00", "Mo 2.40 2.47 15.16", "Si 0.80 0.45 15.35", "Si 2.40 13.39 15.50", "Mo 0.80 11.32 15.75", "Si 2.40 9.17 16.06", "Si 0.80 7.14 16.35", "Mo 2.40 5.14 16.81", "Si 0.80 3.12 17.09", "Si 2.40 1.06 17.36", "Mo 0.80 14.04 17.53", "Si 2.40 12.02 17.75", "Si 0.80 9.95 18.01", "Mo 2.40 7.90 18.29", "Si 0.80 5.87 18.68", "Si 2.40 3.79 19.02", "Mo 0.80 1.74 19.29", "Si 2.40 14.72 19.53", "Si 0.80 12.67 19.77", "Mo 2.40 10.63 19.93", "Si 0.80 8.59 20.22", "Si 2.40 6.54 20.60", "Mo 0.80 4.50 20.90", "Si 2.40 2.47 21.26", "Si 0.80 0.42 21.56", "Mo 2.40 13.34 21.78", "Si 0.80 11.29 21.90", "Si 2.40 9.23 22.13", "Mo 0.80 7.23 22.49", "Si 2.40 5.21 22.79", "Si 0.80 3.13 23.22", "Mo 2.40 1.14 23.51", "Si 0.80 14.11 23.69", "Si 2.40 11.77 23.92", "Mo 0.80 9.84 23.96", "Si 2.40 7.95 24.50", "Si 0.80 5.96 24.74", "Mo 2.40 4.04 25.00"]}, "notes_on_the_results": {"doubts": ["In r²SCAN the cleaved cell is spin-polarised."]}, "run_times": ["search for the boundary's low forms, on the learned potential NEP89 (in LAMMPS) and the learned potential PET-MAD, 2 runs: 552 to 974 s each on 16 vCPUs (AMD EPYC).", "r²SCAN relaxation of the bulk, in our DFT code (3 atoms): 138 s on 16 vCPUs (AMD EPYC).", "r²SCAN relaxation of one form of the boundary, with single points of it and of the perfect crystal, in our DFT code, 4 runs (90 atoms): 181 to 365 s each on 16 vCPUs (AMD EPYC, Intel Xeon).", "r²SCAN relaxation of one form of the boundary, with single points of it and of the perfect crystal, in our DFT code, 2 runs (174 to 186 atoms): 387 to 544 s each on 32 vCPUs (AMD EPYC).", "r²SCAN single points of the bicrystal and the perfect crystal, in our DFT code (90 atoms): 837 s on 16 vCPUs (AMD EPYC).", "search for the weakest cut, on the learned potential PET-MAD, 2 runs (90 to 180 atoms): 100 to 209 s each on 16 vCPUs (AMD EPYC).", "r²SCAN relaxation and single point of the cleaved cell, in our DFT code, 2 runs (90 atoms): 495 to 615 s each on 32 vCPUs (AMD EPYC).", "search for the weakest cut, by annealing on broken bonds and then on the learned potential PET-MAD, 2 runs (90 to 180 atoms): 115 to 664 s each on 16 vCPUs (AMD EPYC, Intel Xeon).", "r²SCAN relaxation and single point of the cleaved cell, in our DFT code, 2 runs (51 to 180 atoms): 40 to 138 s each on one H100.", "PBEsol relaxation of the bulk, in our DFT code (3 atoms): 99 s on 16 vCPUs (AMD EPYC).", "PBEsol single points of the bicrystal and the perfect crystal, in our DFT code (90 atoms): 213 s on 16 vCPUs (AMD EPYC).", "PBEsol single point of the cleaved cell, in our DFT code (180 atoms): 28 s on one H100.", "RPBE relaxation of the bulk, in our DFT code (3 atoms): 151 s on 16 vCPUs (AMD EPYC).", "RPBE single points of the bicrystal and the perfect crystal, in our DFT code (90 atoms): 300 s on 16 vCPUs (AMD EPYC).", "RPBE single point of the cleaved cell, in our DFT code (180 atoms): 50 s on one H100.", "r²SCAN single points of the bicrystal and the perfect crystal, in our DFT code, 2 runs (174 to 186 atoms): 484 to 832 s each on 32 vCPUs (AMD EPYC).", "search for the perfect crystal's weakest flat cut, on the learned potential PET-MAD (51 atoms): 37 s on 8 vCPUs (AMD EPYC)."]}